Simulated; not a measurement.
{"series": "Adsorption of WF6 on GaN(0001)", "what_changes": "how the surface is ended", "about": "These values are gathered from the members' own records, and the series may have further members that aren't given here. A pair of members is compared in the methods that have both. The methods disagree on it if two put it in opposite orders, each by more than any stated margin, and it's otherwise too close to tell if one is within that margin. Signs are counted likewise. A percentage is null where the mean size is within the margin. Agreement between methods doesn't show that they're right.", "quantities": [{"quantity": "adsorption energy, in eV", "methods_and_checks": ["Plane-wave PAW DFT, with one adsorbate in a periodic slab's cell. A learned potential proposed the poses, r²SCAN+rVV10 relaxed the best, and the other functionals took its lowest structure, which they relaxed again on metals and left as it was elsewhere, so another form may be lower in them. Each value is for the lowest structure found in which the adsorbate stays whole, counted from the clean slab and the free adsorbate, and is negative for binding. A member that reacted in every start, or in effect in its lowest structure, is missing. Reactions weren't searched for and no barrier was calculated, so a member with no remark on a lower product may be only metastable too. Members can also differ in their cell, as each one's coverage shows, and unlike surfaces in their slab's thickness and in how fully they're ended."], "members": [{"member": "GaN(0001), with three Cl for every four top Ga atoms", "note": "1.0 per nm²; no bond to the surface; its class is unchecked against measurements", "r²SCAN+rVV10": -0.26, "rev-vdW-DF2": -0.18, "RPBE-D3": -0.22, "HSE06-D3": -0.32, "ωB97M-V": -0.26}, {"member": "GaN(0001), with three F for every four top Ga atoms", "note": "1.0 per nm²; W bonded to the surface's F at 2.02 Å, with 2 Ga–F bonds of the slab opened; its class is unchecked against measurements", "r²SCAN+rVV10": -1.35, "rev-vdW-DF2": -0.69, "RPBE-D3": -0.37, "HSE06-D3": -1.19, "ωB97M-V": -1.31}, {"member": "GaN(0001), with H on three in four of the top Ga atoms", "note": "1.0 per nm²; W bonded to the surface's H at 1.85 Å; its class is unchecked against measurements", "r²SCAN+rVV10": -0.96, "rev-vdW-DF2": -0.55, "RPBE-D3": -0.42, "HSE06-D3": -0.93, "ωB97M-V": -0.88}, {"member": "GaN(0001), with NH₂ on three in four of the top Ga atoms and NH₃ on the rest", "note": "1.0 per nm²; no bond to the surface; its class is unchecked against measurements; its own record has a doubt", "r²SCAN+rVV10": -0.33, "rev-vdW-DF2": -0.23, "RPBE-D3": -0.3, "HSE06-D3": -0.34}, {"member": "GaN(0001), with OH on three in four of the top Ga atoms and H₂O on the rest", "note": "1.0 per nm²; W bonded to the surface's O at 1.81 Å, hydrogen-bonded, with 1 O–H bond of the slab opened; counted from a metastable form of the clean slab; its class is unchecked against measurements", "r²SCAN+rVV10": -1.72, "rev-vdW-DF2": -1.33, "RPBE-D3": -0.88, "HSE06-D3": -1.71, "ωB97M-V": -1.61}], "agreement": {"margin": 0.05, "all methods": {"on_each_member's_sign": {"agree": 5, "disagree": 0}, "on_each_pair's_order": {"agree": 8, "disagree": 0, "too_close_to_tell": 2}}, "rev-vdW-DF2 against r²SCAN+rVV10": {"on_each_member's_sign": {"agree": 5, "disagree": 0}, "on_each_pair's_order": {"agree": 9, "disagree": 0, "too_close_to_tell": 1}, "mean_difference": 0.328, "mean_absolute_difference_as_percent_of_the_mean_size": 35.5, "mean_absolute_difference_in_changes_between_members_as_percent_of_their_mean_size": 37.3}, "RPBE-D3 against r²SCAN+rVV10": {"on_each_member's_sign": {"agree": 5, "disagree": 0}, "on_each_pair's_order": {"agree": 9, "disagree": 0, "too_close_to_tell": 1}, "mean_difference": 0.486, "mean_absolute_difference_as_percent_of_the_mean_size": 52.6, "mean_absolute_difference_in_changes_between_members_as_percent_of_their_mean_size": 68.5}, "HSE06-D3 against r²SCAN+rVV10": {"on_each_member's_sign": {"agree": 5, "disagree": 0}, "on_each_pair's_order": {"agree": 9, "disagree": 0, "too_close_to_tell": 1}, "mean_difference": 0.026, "mean_absolute_difference_as_percent_of_the_mean_size": 5.8, "mean_absolute_difference_in_changes_between_members_as_percent_of_their_mean_size": 12.2}, "ωB97M-V against r²SCAN+rVV10": {"on_each_member's_sign": {"agree": 4, "disagree": 0}, "on_each_pair's_order": {"agree": 6, "disagree": 0}, "mean_difference": 0.0575, "mean_absolute_difference_as_percent_of_the_mean_size": 5.4, "mean_absolute_difference_in_changes_between_members_as_percent_of_their_mean_size": 7.8}}}]}